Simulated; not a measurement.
{"material": "P6₃/mmc C(0001) on Pnnm FeP₂(010)", "family": "metals on semiconductors and insulators", "design": {"substrate": "FeP2", "film": "C P6_3/mmc", "fit": 1}, "method": "One abrupt interface between two stoichiometric slabs in vacuum, at 0 K, with the film strained to the substrate. Indices are on the axes of each space group's standard setting. Each crystal was relaxed beforehand in r²SCAN+rVV10 in VASP. The learned potential PET-MAD ranked its faces and endings, and with D3 chose the arrangement, and but for magnetic metals and some other magnets set the film's thinning and inner displacements and each slab's far face, which DFT holds as they are. r²SCAN+rVV10 in our DFT code (PAW, 480 eV, dipole correction) relaxed up to 6 Å on each side of the interface, and the same atoms of each slab alone, for up to three pairs of endings. The values are those of the pair with the highest work of separation less the cost of its two cuts, which is the potential's less what the bare slabs gain in DFT. Band edges are those of the unstrained bulk crystals in HSE06, plus any spin–orbit shift from r²SCAN in VASP, lined up by the atoms' potentials in each slab's middle, and followed to the interface along any field there.", "check_against_measurements": {"summary": "The barriers were compared with published measurements on 249 pairs, whatever face was measured and with a pair's two barriers related by its measured gap, and were 0.45 eV off for electrons and 0.53 for holes (root mean square), with the largest misses on wide gaps. Their differences between two substrates under one metal beat predicting none, though for electrons only narrowly without the gaps of over 5 eV, but those between two metals on one substrate didn't: they were 0.44 eV off against 0.38, though 70% of those measured at 0.2 eV or more had the right sign. The works were compared with those of 62 pairs, mostly from liquid drops on ceramics or glass and then raised by 28% (the median by which the solid metals' calculated surface energies exceed their liquids' measured surface tensions), and were 0.76 J/m² too high on average, most of all on nitrides, SiC and diamond, and their differences were worse than predicting none (1.04 against 0.54 J/m²). The dipole is unchecked. Where two metals' barriers were calculated to differ by 0.65 eV or more, the measured difference was typically a third of that, so a ranking of metals is the calculation's, and may not hold in real contacts. The 25 electron barriers that were calculated at 0.6 eV or less, with 1.5 eV or more for holes, were 0.5 eV too low on average. About a fifth of the library was added after this comparison: most of its magnets, ordered alloys and semimetals, every crystal of over 24 atoms, and those with Pr, Nd or a noble gas. Eleven electron barriers with those metals, seven of them Cr's, were then 0.77 eV off, or 0.43 without Cr on BN, which was 2.2 eV too low. Three more were stopped unfinished.", "properties": {"electron barrier": {"bar": "missed, with an error in a change of substrate of 0.63 eV, against a bar of 0.40 and 1.31 for predicting no change", "least_change_taken_as_resolved": "0.65 eV"}, "hole barrier": {"bar": "missed, with an error in a change of substrate of 0.80 eV, against a bar of 0.40 and 1.71 for predicting no change", "least_change_taken_as_resolved": "0.8 eV"}}, "failed": {"a barrier's change between two metals on one substrate": "an error of 0.44 eV, against a bar of 0.40 and 0.38 for predicting no change", "work of separation": "an error in a change of 1.04 J/m², against a bar of 0.45 and 0.54 for predicting no change"}}, "known_limit": "Against measurements of liquid metals on crystals with a gap, this method's works of separation did worse than predicting no change. They are those of ideal, clean faces, and can be many times the measured ones, above all on diamond, SiC and nitrides.", "warnings": ["Nothing tests how far the two crystals would react in time, or whether this interface could be grown. Other faces, endings or oxygen contents can give very different values."], "caution": "Some of these results are doubtful; see the notes after them.", "substrate": {"formula": "FeP2", "space_group": "Pnnm", "lattice_lengths_A": [4.918, 5.621, 2.711], "face": "(010)", "cells_in_the_ending": 1, "outer_planes_before_relaxing": "P, Fe at 0.7 Å, P at 1.5 Å, P at 2.8 Å", "on_the_relaxed_bare_face": "each element's outermost atom lies at a depth of 0.0 Å for P and 0.9 Å for Fe", "hse06_gap_eV": 1.61, "r2scan_rvv10_gap_without_spin_orbit_coupling_eV": 0.68, "spin_orbit_coupling_included": false, "bare_ionisation_energy_eV": 6.49, "bare_electron_affinity_eV": 4.87}, "film": {"formula": "C", "space_group": "P6_3/mmc", "lattice_lengths_A": [2.456, 2.456, 6.64], "face": "(0001)", "cells_in_the_ending": 1, "outer_planes_before_relaxing": "C₂, C₂ at 3.3 Å", "note": "The lattice lengths are the unstrained crystal's, and the bare levels the strained film's.", "bare_work_function_eV": 4.08}, "fit": "8 cells of C(0001) on 3 of FeP₂(010), with [11-20] along [100], in 40.0 Å² and 136 atoms; the film is strained by +0.1% and −4.4% in the plane and −0.4% along its normal", "values": {"electron_barrier_eV": 0.38, "hole_barrier_eV": 1.23, "work_of_separation_J_per_m2": 0.35, "shortest_distance_across_A": 3.3, "interface_dipole_eV": -1.18}, "standard_errors": {"electron_barrier_eV": 0.2, "hole_barrier_eV": 0.2, "interface_dipole_eV": 0.2}, "definitions": {"electron_barrier_eV": "The substrate's conduction edge less the Fermi level.", "hole_barrier_eV": "The Fermi level less the substrate's valence edge.", "work_of_separation_J_per_m2": "The energy to part the interface into two relaxed slabs, with the film still strained.", "shortest_distance_across_A": "The shortest distance between an atom of the substrate and one of the film.", "interface_dipole_eV": "How far joining raises the film's levels against the substrate's, from where a common vacuum level puts them.", "standard_errors": "Rough allowances for tied endings, a field in a slab, charge in r²SCAN's bands or a semimetal's gap on the k-mesh. They aren't statistical, and leave out the method's own error."}, "search": ["the learned potential PET-MAD, with D3's dispersion, relaxed 32 placings, and has a work of separation of 0.34 J/m² for this one", "FeP₂ ends, before relaxing and in one cell of its face, in P, Fe at 0.7 Å, P at 1.5 Å, P at 2.8 Å", "C ends, before relaxing and in one cell of its face, in C₂, C₂ at 3.3 Å"], "other_endings": [], "bonding": "shortest distance across 3.30 Å (C–P, the film's atom first); contacts within 1.17 times their covalent radii and 0.7 Å of both atoms' shortest: none", "structure": {"cell_A": [[0.0, 4.918, 0.0], [-8.132, 0.0, 0.0], [0.0, 0.0, 48.0]], "symbols": "P Fe P P Fe P P Fe P P Fe P P Fe P P Fe P P Fe P P Fe P P Fe P P Fe P P Fe P P Fe P P Fe P P Fe P P Fe P P Fe P P Fe P P Fe P P Fe P P Fe P P Fe P P Fe P P Fe P P Fe P C C C C C C C C C C C C C C C C C C C C C C C C C C C C C C C C C C C C C C C C C C C C C C C C C C C C C C C C C C C C C C C C", "substrate_atoms": 72, "positions_from_the_learned_potential_A": [[-5.42, 4.11, 6.59], [-4.07, 2.54, 7.42], [-5.42, 0.9, 8.04], [-4.07, 3.31, 9.41], [-5.42, 0.01, 10.12], [-4.07, 1.61, 10.85], [-5.42, 4.08, 12.18], [-4.07, 2.46, 12.91], [-5.42, 0.84, 13.65], [-4.07, 3.3, 14.99], [-5.42, 0.0, 15.72], [-4.07, 1.62, 16.46], [-5.42, 4.08, 17.8], [-4.07, 2.46, 18.53], [-5.42, 0.84, 19.27], [-4.07, 3.3, 20.61], [-5.42, 0.0, 21.34], [-4.07, 1.62, 22.08], [-5.42, 4.06, 23.4], [-4.07, 2.46, 24.14], [-5.42, 0.85, 24.85], [-4.07, 3.34, 26.23], [-5.42, 0.07, 26.83], [-4.08, 1.63, 27.69], [-2.71, 4.11, 6.59], [-1.36, 2.54, 7.42], [-2.71, 0.9, 8.04], [-1.36, 3.31, 9.41], [-2.71, 0.01, 10.12], [-1.35, 1.61, 10.85], [-2.71, 4.08, 12.18], [-1.36, 2.46, 12.91], [-2.71, 0.84, 13.65], [-1.36, 3.3, 14.99], [-2.71, 0.0, 15.72], [-1.36, 1.62, 16.46], [-2.71, 4.08, 17.8], [-1.36, 2.46, 18.53], [-2.71, 0.84, 19.27], [-1.36, 3.3, 20.61], [-2.71, 0.0, 21.34], [-1.36, 1.62, 22.08], [-2.71, 4.06, 23.4], [-1.36, 2.46, 24.13], [-2.71, 0.85, 24.84], [-1.36, 3.36, 26.22], [-2.71, 0.08, 26.83], [-1.36, 1.64, 27.63], [-8.13, 4.11, 6.59], [-6.78, 2.54, 7.42], [-8.13, 0.9, 8.04], [-6.78, 3.31, 9.41], [-8.13, 0.01, 10.12], [-6.78, 1.61, 10.85], [0.0, 4.08, 12.18], [-6.78, 2.46, 12.91], [0.0, 0.84, 13.65], [-6.78, 3.3, 14.99], [0.0, 0.0, 15.72], [-6.78, 1.62, 16.46], [0.0, 4.08, 17.8], [-6.78, 2.46, 18.53], [0.0, 0.84, 19.27], [-6.78, 3.3, 20.61], [0.0, 0.0, 21.34], [-6.78, 1.62, 22.08], [-8.13, 4.06, 23.4], [-6.78, 2.46, 24.14], [-8.13, 0.85, 24.84], [-6.77, 3.34, 26.23], [-8.13, 0.08, 26.83], [-6.76, 1.64, 27.69], [-3.72, 1.61, 41.41], [-2.35, 1.61, 41.41], [-3.76, 1.62, 37.82], [-3.1, 2.85, 37.82], [-3.68, 1.59, 34.4], [-2.32, 1.59, 34.25], [-4.74, 1.56, 31.05], [-4.07, 2.79, 30.98], [-1.69, 0.38, 41.41], [-0.32, 0.38, 41.41], [-1.73, 0.39, 37.82], [-1.06, 1.62, 37.82], [-1.65, 0.36, 34.2], [-0.28, 0.36, 34.22], [-2.71, 0.33, 30.81], [-2.04, 1.56, 30.76], [-3.72, 4.07, 41.41], [-2.35, 4.07, 41.41], [-3.76, 4.08, 37.82], [-3.1, 0.39, 37.82], [-3.68, 4.05, 34.41], [-2.32, 4.05, 34.25], [-4.74, 4.02, 31.03], [-4.07, 0.33, 30.98], [-1.69, 2.84, 41.41], [-0.32, 2.84, 41.41], [-1.73, 2.85, 37.82], [-1.06, 4.08, 37.82], [-1.65, 2.82, 34.2], [-0.28, 2.82, 34.22], [-2.71, 2.79, 30.81], [-2.04, 4.01, 30.74], [-7.78, 1.61, 41.41], [-6.42, 1.61, 41.41], [-7.83, 1.62, 37.82], [-7.16, 2.85, 37.82], [-7.75, 1.59, 34.28], [-6.39, 1.59, 34.44], [-0.67, 1.56, 30.76], [-0.0, 2.79, 30.81], [-5.75, 0.38, 41.41], [-4.38, 0.38, 41.41], [-5.8, 0.39, 37.82], [-5.13, 1.62, 37.82], [-5.72, 0.36, 34.49], [-4.35, 0.36, 34.47], [-6.78, 0.33, 30.97], [-6.11, 1.56, 31.04], [-7.78, 4.07, 41.41], [-6.42, 4.07, 41.41], [-7.83, 4.08, 37.82], [-7.16, 0.39, 37.82], [-7.75, 4.05, 34.28], [-6.39, 4.05, 34.44], [-0.67, 4.01, 30.73], [-0.0, 0.33, 30.8], [-5.75, 2.84, 41.41], [-4.38, 2.84, 41.41], [-5.8, 2.85, 37.82], [-5.13, 4.08, 37.82], [-5.72, 2.82, 34.49], [-4.35, 2.82, 34.47], [-6.78, 2.79, 30.98], [-6.11, 4.02, 31.03]], "relaxed_positions_A": [[-5.42, 4.11, 6.59], [-4.07, 2.54, 7.42], [-5.42, 0.9, 8.04], [-4.07, 3.31, 9.41], [-5.42, 0.01, 10.12], [-4.07, 1.61, 10.85], [-5.42, 4.08, 12.18], [-4.07, 2.46, 12.91], [-5.42, 0.84, 13.65], [-4.07, 3.3, 14.99], [-5.42, 0.0, 15.72], [-4.07, 1.62, 16.46], [-5.42, 4.08, 17.8], [-4.07, 2.46, 18.53], [-5.42, 0.84, 19.27], [-4.07, 3.3, 20.61], [-5.42, 0.0, 21.34], [-4.07, 1.62, 22.08], [-5.42, 4.06, 23.42], [-4.07, 2.45, 24.16], [-5.42, 0.84, 24.89], [-4.06, 3.27, 26.27], [-5.42, 0.04, 26.86], [-4.06, 1.59, 27.77], [-2.71, 4.11, 6.59], [-1.36, 2.54, 7.42], [-2.71, 0.9, 8.04], [-1.36, 3.31, 9.41], [-2.71, 0.01, 10.12], [-1.35, 1.61, 10.85], [-2.71, 4.08, 12.18], [-1.36, 2.46, 12.91], [-2.71, 0.84, 13.65], [-1.36, 3.3, 14.99], [-2.71, 0.0, 15.72], [-1.36, 1.62, 16.46], [-2.71, 4.08, 17.8], [-1.36, 2.46, 18.53], [-2.71, 0.84, 19.27], [-1.36, 3.3, 20.61], [-2.71, 0.0, 21.34], [-1.36, 1.62, 22.08], [-2.71, 4.06, 23.42], [-1.36, 2.45, 24.15], [-2.71, 0.84, 24.88], [-1.36, 3.27, 26.26], [-2.71, 0.04, 26.86], [-1.36, 1.6, 27.75], [-8.13, 4.11, 6.59], [-6.78, 2.54, 7.42], [-8.13, 0.9, 8.04], [-6.78, 3.31, 9.41], [-8.13, 0.01, 10.12], [-6.78, 1.61, 10.85], [0.0, 4.08, 12.18], [-6.78, 2.46, 12.91], [0.0, 0.84, 13.65], [-6.78, 3.3, 14.99], [0.0, 0.0, 15.72], [-6.78, 1.62, 16.46], [0.0, 4.08, 17.8], [-6.78, 2.46, 18.53], [0.0, 0.84, 19.27], [-6.78, 3.3, 20.61], [0.0, 0.0, 21.34], [-6.78, 1.62, 22.08], [-8.13, 4.06, 23.42], [-6.78, 2.45, 24.16], [-8.13, 0.84, 24.88], [-6.78, 3.27, 26.27], [-8.14, 0.04, 26.86], [-6.78, 1.59, 27.77], [-3.99, 1.55, 41.43], [-2.62, 1.55, 41.43], [-4.03, 1.56, 37.85], [-3.36, 2.79, 37.85], [-3.73, 1.56, 34.55], [-2.37, 1.56, 34.43], [-4.67, 1.58, 31.29], [-4.0, 2.81, 31.23], [-1.95, 0.32, 41.43], [-0.58, 0.32, 41.43], [-2.0, 0.33, 37.85], [-1.33, 1.56, 37.85], [-1.69, 0.34, 34.4], [-0.32, 0.34, 34.42], [-2.65, 0.35, 31.05], [-1.98, 1.58, 31.0], [-3.99, 4.01, 41.43], [-2.62, 4.01, 41.43], [-4.03, 4.02, 37.85], [-3.36, 0.33, 37.85], [-3.72, 4.03, 34.55], [-2.36, 4.03, 34.43], [-4.68, 4.03, 31.28], [-4.01, 0.35, 31.22], [-1.95, 2.78, 41.43], [-0.58, 2.78, 41.43], [-2.0, 2.79, 37.85], [-1.33, 4.02, 37.85], [-1.7, 2.79, 34.4], [-0.33, 2.8, 34.42], [-2.64, 2.81, 31.05], [-1.98, 4.04, 30.98], [-8.05, 1.55, 41.43], [-6.68, 1.55, 41.43], [-8.1, 1.56, 37.85], [-7.43, 2.79, 37.85], [-7.79, 1.57, 34.48], [-6.43, 1.56, 34.6], [-0.61, 1.57, 30.99], [0.06, 2.8, 31.05], [-6.02, 0.32, 41.43], [-4.65, 0.32, 41.43], [-6.06, 0.33, 37.85], [-5.4, 1.56, 37.85], [-5.76, 0.33, 34.63], [-4.39, 0.33, 34.61], [-6.71, 0.35, 31.21], [-6.05, 1.57, 31.29], [-8.05, 4.01, 41.43], [-6.68, 4.01, 41.43], [-8.1, 4.02, 37.85], [-7.43, 0.33, 37.85], [-7.79, 4.03, 34.48], [-6.43, 4.02, 34.6], [-0.61, 4.03, 30.97], [0.06, 0.34, 31.04], [-6.02, 2.78, 41.43], [-4.65, 2.78, 41.43], [-6.06, 2.79, 37.85], [-5.4, 4.02, 37.85], [-5.76, 2.79, 34.63], [-4.39, 2.8, 34.61], [-6.71, 2.8, 31.22], [-6.05, 4.03, 31.28]], "largest_force_eV_per_A": 0.173}, "notes_on_the_results": {"warnings": ["Alone, the slab of FeP₂ has states deep in its gap, as a face that isn't fully reconstructed does. Its bare levels, the dipole and the work may therefore be far from a real surface's, and so may the line-up where the crystals hardly bond.", "The Fermi level has reached r²SCAN's own conduction band, whose carriers hold it back, so the barriers are less sure. The edges are read just behind the relaxed atoms.", "C has few states at its Fermi level, which its faces, strain or doping can therefore move, and it's calculated without spin–orbit coupling. On this k-mesh its slab shows a gap of 0.33 eV, within which that level is unsure, and the standard errors allow half of it."]}, "run_times": ["structure search with the learned potential PET-MAD and D3 (136 atoms): 482 s on 16 vCPUs (AMD EPYC).", "r²SCAN+rVV10 potentials and edges of a bulk crystal in our DFT code (6 atoms): 7 s on 16 vCPUs (AMD EPYC).", "HSE06 band edges of a bulk crystal in our DFT code (6 atoms): 6 s on 16 vCPUs (AMD EPYC).", "r²SCAN+rVV10 relaxation of a slab in our DFT code, 3 runs (64 to 136 atoms): 182 to 451 s each on 16 vCPUs (Intel Xeon).", "r²SCAN+rVV10 single point of a slab in our DFT code (136 atoms): 261 s on 60 vCPUs (AMD EPYC).", "r²SCAN+rVV10 single point of a slab in our DFT code, 2 runs (64 to 72 atoms): 95 to 290 s each on 16 vCPUs (Intel Xeon)."]}